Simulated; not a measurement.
{"material": "Pnma ZrPtGe(100) on P2/c ScTaO₄(11-1)", "family": "metals on semiconductors and insulators", "design": {"substrate": "ScTaO4", "film": "ZrPtGe", "fit": 1}, "method": "One abrupt interface between two stoichiometric slabs in vacuum, at 0 K, with the film strained to the substrate. Indices are on the axes of each space group's standard setting. Each crystal was relaxed beforehand in r²SCAN+rVV10 in VASP. The learned potential PET-MAD ranked its faces and endings, and with D3 chose the arrangement, and but for magnetic metals and some other magnets set the film's thinning and inner displacements and each slab's far face, which DFT holds as they are. r²SCAN+rVV10 in our DFT code (PAW, 480 eV, dipole correction) relaxed up to 6 Å on each side of the interface, and the same atoms of each slab alone, for up to three pairs of endings. The values are those of the pair with the highest work of separation less the cost of its two cuts, which is the potential's less what the bare slabs gain in DFT. Band edges are those of the unstrained bulk crystals in HSE06, plus any spin–orbit shift from r²SCAN in VASP, lined up by the atoms' potentials in each slab's middle, and followed to the interface along any field there.", "check_against_measurements": {"summary": "The barriers were compared with published measurements on 249 pairs, whatever face was measured and with a pair's two barriers related by its measured gap, and were 0.45 eV off for electrons and 0.53 for holes (root mean square), with the largest misses on wide gaps. Their differences between two substrates under one metal beat predicting none, though for electrons only narrowly without the gaps of over 5 eV, but those between two metals on one substrate didn't: they were 0.44 eV off against 0.38, though 70% of those measured at 0.2 eV or more had the right sign. The works were compared with those of 62 pairs, mostly from liquid drops on ceramics or glass and then raised by 28% (the median by which the solid metals' calculated surface energies exceed their liquids' measured surface tensions), and were 0.76 J/m² too high on average, most of all on nitrides, SiC and diamond, and their differences were worse than predicting none (1.04 against 0.54 J/m²). The dipole is unchecked. Where two metals' barriers were calculated to differ by 0.65 eV or more, the measured difference was typically a third of that, so a ranking of metals is the calculation's, and may not hold in real contacts. The 25 electron barriers that were calculated at 0.6 eV or less, with 1.5 eV or more for holes, were 0.5 eV too low on average. About a fifth of the library was added after this comparison: most of its magnets, ordered alloys and semimetals, every crystal of over 24 atoms, and those with Pr, Nd or a noble gas. Eleven electron barriers with those metals, seven of them Cr's, were then 0.77 eV off, or 0.43 without Cr on BN, which was 2.2 eV too low. Three more were stopped unfinished.", "properties": {"electron barrier": {"bar": "missed, with an error in a change of substrate of 0.63 eV, against a bar of 0.40 and 1.31 for predicting no change", "least_change_taken_as_resolved": "0.65 eV"}, "hole barrier": {"bar": "missed, with an error in a change of substrate of 0.80 eV, against a bar of 0.40 and 1.71 for predicting no change", "least_change_taken_as_resolved": "0.8 eV"}}, "failed": {"a barrier's change between two metals on one substrate": "an error of 0.44 eV, against a bar of 0.40 and 0.38 for predicting no change", "work of separation": "an error in a change of 1.04 J/m², against a bar of 0.45 and 0.54 for predicting no change"}}, "known_limit": "Against measurements of liquid metals on crystals with a gap, this method's works of separation did worse than predicting no change. They are those of ideal, clean faces, and can be many times the measured ones, above all on diamond, SiC and nitrides.", "warnings": ["Nothing tests how far the two crystals would react in time, or whether this interface could be grown. Other faces, endings or oxygen contents can give very different values."], "caution": "Some of these results are doubtful; see the notes after them.", "substrate": {"formula": "ScTaO4", "space_group": "P2/c", "lattice_lengths_A": [4.803, 5.675, 5.108], "face": "(11-1)", "cells_in_the_ending": 1, "outer_planes_before_relaxing": "O₂, O at 0.4 Å, ScTaO₂ at 1.1 Å, ScTa at 1.4 Å", "on_the_relaxed_bare_face": "each element's outermost atom lies at a depth of 0.0 Å for O, 0.8 Å for Sc and 1.0 Å for Ta", "hse06_gap_eV": 5.79, "r2scan_rvv10_gap_without_spin_orbit_coupling_eV": 4.66, "spin_orbit_coupling_included": true, "bare_ionisation_energy_eV": 8.51, "bare_electron_affinity_eV": 2.72}, "film": {"formula": "ZrPtGe", "space_group": "Pnma", "lattice_lengths_A": [6.677, 3.977, 7.685], "face": "(100)", "cells_in_the_ending": 1, "outer_planes_before_relaxing": "Zr, Zr at 0.4 Å, Pt at 1.1 Å, Ge₂ at 1.9 Å", "on_the_relaxed_bare_face": "each element's outermost atom lies at a depth of 0.0 Å for Zr, 0.8 Å for Pt and 1.6 Å for Ge", "note": "The lattice lengths are the unstrained crystal's, and the bare levels the strained film's.", "bare_work_function_eV": 3.04}, "fit": "3 cells of ZrPtGe(100) on 2 of ScTaO₄(11-1), with [001] along [011], in 92.6 Å² and 216 atoms; the film is strained by +4.8% and −3.6% in the plane and −0.2% along its normal", "values": {"electron_barrier_eV": 1.02, "hole_barrier_eV": 4.77, "work_of_separation_J_per_m2": 2.21, "shortest_distance_across_A": 2.07, "interface_dipole_eV": -0.7}, "standard_errors": {}, "definitions": {"electron_barrier_eV": "The substrate's conduction edge less the Fermi level.", "hole_barrier_eV": "The Fermi level less the substrate's valence edge.", "work_of_separation_J_per_m2": "The energy to part the interface into two relaxed slabs, with the film still strained.", "shortest_distance_across_A": "The shortest distance between an atom of the substrate and one of the film.", "interface_dipole_eV": "How far joining raises the film's levels against the substrate's, from where a common vacuum level puts them."}, "search": ["the learned potential PET-MAD, with D3's dispersion, relaxed 48 placings of 3 pairs of endings, and has a work of separation of 2.46 J/m² for this one", "ScTaO₄ ends, before relaxing and in one cell of its face, in O₂, O at 0.4 Å, ScTaO₂ at 1.1 Å, ScTa at 1.4 Å", "ZrPtGe ends, before relaxing and in one cell of its face, in Zr, Zr at 0.4 Å, Pt at 1.1 Å, Ge₂ at 1.9 Å"], "other_endings": ["in the same DFT with ZrPtGe ending in Zr, Pt at 0.8 Å, Ge₂ at 1.5 Å, Pt at 2.2 Å, which ranks 0.77 J/m² behind: electron barrier 1.20 eV, hole barrier 4.59 eV, dipole −0.75 eV and work of separation 1.49 J/m², with a bare work function of 3.17 eV for ZrPtGe and Zr–O nearest across (its joined cell's furthest atom, of Ge, moved 0.64 Å)"], "bonding": "shortest distance across 2.07 Å (Zr–O, the film's atom first); contacts within 1.17 times their covalent radii and 0.7 Å of both atoms' shortest: Zr–O 13.0 per nm² at 2.07–2.65 Å, Pt–Ta 1.1 per nm² at 2.71 Å, Zr–Ta 2.2 per nm² at 2.86–2.91 Å, Pt–Sc 2.2 per nm² at 3.06–3.20 Å", "structure": {"cell_A": [[-3.68, 6.691, 0.0], [-10.165, -6.691, 0.0], [0.0, 0.0, 44.8]], "symbols": "O O O Sc Ta O O Ta Sc O O O O O O Sc Ta O O Sc Ta O O O O O O Sc Ta O O Ta Sc O O O O O O Sc Ta O O Ta Sc O O O O O O Sc Ta O O Ta Sc O O O O O O Sc Ta O O Sc Ta O O O O O O Sc Ta O O Ta Sc O O O O O O Sc Ta O O Sc Ta O O O O O O Sc Ta O O Ta Sc O O O O O O Sc Ta O O Ta Sc O O O O O O Sc Ta O O Ta Sc O O O O O O Sc Ta O O Sc Ta O O O Pt Ge Ge Pt Zr Zr Pt Ge Ge Pt Zr Zr Pt Ge Ge Pt Zr Zr Pt Ge Ge Pt Zr Zr Pt Ge Ge Pt Zr Zr Pt Ge Ge Pt Zr Zr Pt Ge Ge Pt Zr Zr Pt Ge Ge Pt Zr Zr Pt Ge Ge Pt Zr Zr Pt Ge Ge Pt Zr Zr Pt Ge Ge Pt Zr Zr Pt Ge Ge Pt Zr Zr", "substrate_atoms": 144, "positions_from_the_learned_potential_A": [[-4.99, 0.58, 7.11], [-2.3, 0.7, 7.22], [-10.12, -3.97, 7.35], [-1.87, 2.59, 7.95], [-10.43, -0.45, 8.07], [-3.92, 3.19, 7.89], [-11.84, -1.91, 7.99], [-5.44, 2.02, 8.22], [-3.64, 5.26, 8.45], [-8.98, -1.51, 8.83], [-10.01, -6.16, 9.12], [-3.97, 0.7, 9.45], [-1.68, 2.5, 9.99], [-9.07, -4.06, 10.15], [-3.5, 4.62, 10.38], [-8.81, -2.16, 10.88], [-10.39, -5.5, 10.92], [-10.83, -1.64, 11.06], [-1.67, -0.01, 11.23], [-3.68, 0.51, 11.45], [-12.23, -2.85, 11.39], [-5.74, 0.4, 11.9], [-3.5, 2.44, 12.13], [-10.88, -4.14, 12.32], [-8.58, -2.31, 12.99], [-2.55, 4.51, 13.19], [-10.46, -0.16, 13.43], [-12.49, -0.26, 13.94], [-3.94, 3.08, 13.94], [-0.68, 0.24, 14.08], [-5.37, 1.88, 14.24], [-9.03, -0.96, 14.38], [-10.65, -4.31, 14.38], [-2.52, 2.28, 14.89], [-10.42, -2.38, 15.13], [-4.39, 4.43, 15.33], [-12.26, -0.43, 16.0], [-9.48, -0.31, 16.19], [-10.46, -4.98, 16.43], [-2.32, 1.61, 16.95], [-10.87, -1.73, 16.95], [-4.36, 2.12, 17.08], [-2.13, 3.76, 17.25], [-5.78, 0.92, 17.38], [-4.16, 4.26, 17.38], [-9.44, -2.53, 17.9], [-7.18, -0.51, 18.14], [-11.32, -0.39, 18.33], [-2.06, 1.47, 19.02], [-9.47, -5.13, 19.24], [-3.96, 3.6, 19.46], [-9.26, -3.19, 19.9], [-0.73, 0.16, 19.96], [-11.28, -2.66, 20.11], [-9.06, -1.05, 20.28], [-2.51, 2.81, 20.37], [-11.1, -0.47, 20.36], [-13.14, -0.58, 20.97], [-4.01, 1.37, 21.05], [-1.26, 1.4, 21.44], [-9.03, -3.48, 21.93], [-3.06, 3.48, 22.17], [-10.91, -1.11, 22.37], [-12.91, -1.3, 22.91], [-4.52, 2.14, 22.71], [-8.08, -0.92, 23.47], [-5.82, 0.82, 23.41], [-1.16, 1.1, 23.59], [-9.75, -2.16, 23.38], [-3.17, 1.38, 23.91], [-10.95, -3.62, 23.88], [-4.98, 3.22, 24.41], [-11.91, 0.58, 7.11], [-9.23, 0.7, 7.22], [-6.88, 2.72, 7.35], [-8.79, 2.59, 7.95], [-3.51, -0.45, 8.07], [-7.16, -3.5, 7.89], [-4.92, -1.91, 7.99], [-8.68, -4.67, 8.22], [-6.88, -1.43, 8.45], [-5.73, 5.18, 8.83], [-6.77, 0.53, 9.12], [-10.89, 0.7, 9.45], [-8.6, 2.5, 9.99], [-5.83, 2.63, 10.15], [-6.74, -2.07, 10.38], [-5.57, 4.53, 10.88], [-7.14, 1.19, 10.92], [-3.91, -1.64, 11.06], [-8.59, -0.01, 11.23], [-10.6, 0.51, 11.45], [-5.31, -2.85, 11.39], [-12.66, 0.4, 11.9], [-6.74, -4.25, 12.13], [-7.64, 2.55, 12.32], [-5.34, 4.38, 12.99], [-5.8, -2.19, 13.19], [-3.53, -0.16, 13.43], [-5.57, -0.26, 13.94], [-7.19, -3.61, 13.94], [-7.6, 0.24, 14.08], [-8.62, -4.81, 14.24], [-2.1, -0.96, 14.38], [-7.41, 2.38, 14.38], [-9.44, 2.28, 14.89], [-7.18, 4.31, 15.13], [-7.64, -2.26, 15.33], [-5.34, -0.43, 16.0], [-2.55, -0.31, 16.19], [-7.21, 1.71, 16.43], [-9.25, 1.61, 16.95], [-3.94, -1.73, 16.95], [-7.6, -4.57, 17.08], [-5.37, -2.94, 17.25], [-9.03, -5.78, 17.38], [-7.41, -2.43, 17.38], [-6.2, 4.16, 17.9], [-3.93, 6.18, 18.14], [-4.39, -0.39, 18.33], [-9.04, 1.43, 19.04], [-6.25, 1.56, 19.22], [-7.21, -3.09, 19.46], [-6.02, 3.51, 19.9], [-7.65, 0.14, 19.92], [-4.37, -2.69, 20.13], [-2.15, -1.05, 20.25], [-9.49, 2.78, 20.41], [-4.18, -0.59, 20.36], [-6.24, -0.63, 20.99], [-10.79, 1.38, 21.23], [-8.07, 1.46, 21.35], [-5.8, 3.42, 21.98], [-6.26, -3.18, 22.22], [-4.0, -1.13, 22.49], [-6.04, -1.28, 22.92], [-7.7, -4.5, 22.99], [-4.79, 5.68, 23.53], [-12.56, 0.73, 23.56], [-7.99, 1.1, 23.32], [-6.54, 4.56, 23.59], [-9.91, 1.47, 24.19], [-7.72, 3.06, 23.8], [-8.14, -3.23, 24.35], [-5.87, -1.55, 37.58], [-6.78, -3.96, 37.69], [-7.08, 0.73, 37.39], [-9.43, 0.71, 36.5], [-8.02, -1.74, 35.94], [-4.96, -3.25, 35.61], [-7.19, 1.0, 34.69], [-9.62, 1.11, 34.04], [-6.07, -1.16, 33.98], [-7.06, -3.45, 33.34], [-8.52, -0.93, 32.54], [-8.13, 2.66, 32.2], [-5.9, -1.52, 31.4], [-6.91, -3.8, 30.76], [-6.97, 0.66, 30.55], [-9.4, 0.73, 30.17], [-7.81, -1.63, 29.17], [-8.55, 3.43, 28.99], [-7.1, 0.85, 26.66], [-9.41, 0.88, 27.62], [-5.84, -1.28, 27.08], [-6.98, -3.6, 27.21], [-8.46, -1.53, 25.8], [-8.51, 2.89, 25.7], [-9.25, -3.78, 37.58], [-10.17, -6.19, 37.69], [-10.47, -1.5, 37.39], [-12.82, -1.52, 36.5], [-11.4, -3.97, 35.94], [-8.35, -5.48, 35.61], [-10.58, -1.23, 34.69], [-13.01, -1.12, 34.04], [-9.46, -3.39, 33.98], [-10.45, -5.68, 33.34], [-11.91, -3.16, 32.54], [-11.52, 0.43, 32.2], [-9.29, -3.75, 31.4], [-10.29, -6.06, 30.76], [-10.36, -1.62, 30.58], [-12.8, -1.53, 30.23], [-11.39, -4.12, 29.15], [-11.98, 1.13, 28.95], [-10.39, -1.37, 27.99], [-12.83, -1.31, 27.68], [-9.4, -3.64, 27.37], [-10.28, -5.9, 26.68], [-11.48, -3.03, 25.8], [-11.45, 0.27, 25.54], [-2.48, 0.68, 37.58], [-3.39, -1.73, 37.69], [-3.69, 2.96, 37.39], [-6.04, 2.94, 36.5], [-4.63, 0.49, 35.94], [-1.58, -1.02, 35.61], [-3.8, 3.23, 34.69], [-6.23, 3.34, 34.04], [-2.68, 1.07, 33.98], [-3.67, -1.22, 33.34], [-5.13, 1.3, 32.54], [-4.74, 4.9, 32.2], [-2.52, 0.71, 31.4], [-3.52, -1.53, 30.74], [-3.63, 2.82, 30.49], [-6.04, 2.97, 30.11], [-4.65, 0.41, 29.02], [-5.19, 5.56, 28.93], [-3.64, 2.97, 27.52], [-6.17, 3.12, 27.51], [-2.5, 0.73, 27.22], [-3.53, -1.39, 26.1], [-4.69, 1.23, 25.55], [-4.46, 4.95, 25.7]], "relaxed_positions_A": [[-4.99, 0.58, 7.11], [-2.3, 0.7, 7.22], [-10.12, -3.97, 7.35], [-1.87, 2.59, 7.95], [-10.43, -0.45, 8.07], [-3.92, 3.19, 7.89], [-11.84, -1.91, 7.99], [-5.44, 2.02, 8.22], [-3.64, 5.26, 8.45], [-8.98, -1.51, 8.83], [-10.01, -6.16, 9.12], [-3.97, 0.7, 9.45], [-1.68, 2.5, 9.99], [-9.07, -4.06, 10.15], [-3.5, 4.62, 10.38], [-8.81, -2.16, 10.88], [-10.39, -5.5, 10.92], [-10.83, -1.64, 11.06], [-1.67, -0.01, 11.23], [-3.68, 0.51, 11.45], [-12.23, -2.85, 11.39], [-5.74, 0.4, 11.9], [-3.5, 2.44, 12.13], [-10.88, -4.14, 12.32], [-8.58, -2.31, 12.99], [-2.55, 4.51, 13.19], [-10.46, -0.16, 13.43], [-12.49, -0.26, 13.94], [-3.94, 3.08, 13.94], [-0.68, 0.24, 14.08], [-5.37, 1.88, 14.24], [-9.03, -0.96, 14.38], [-10.65, -4.31, 14.38], [-2.52, 2.28, 14.89], [-10.42, -2.38, 15.13], [-4.39, 4.43, 15.33], [-12.26, -0.43, 16.0], [-9.48, -0.31, 16.19], [-10.46, -4.98, 16.43], [-2.32, 1.61, 16.95], [-10.87, -1.73, 16.95], [-4.36, 2.12, 17.08], [-2.13, 3.76, 17.25], [-5.78, 0.92, 17.38], [-4.16, 4.26, 17.38], [-9.44, -2.53, 17.9], [-7.18, -0.51, 18.14], [-11.32, -0.39, 18.33], [-2.06, 1.46, 18.99], [-9.47, -5.12, 19.21], [-3.95, 3.58, 19.43], [-9.25, -3.19, 19.9], [-0.73, 0.17, 19.97], [-11.28, -2.69, 20.09], [-9.05, -1.06, 20.27], [-2.51, 2.79, 20.37], [-11.09, -0.49, 20.38], [-13.13, -0.59, 20.93], [-3.99, 1.35, 21.05], [-1.24, 1.42, 21.41], [-9.05, -3.49, 21.91], [-3.06, 3.48, 22.14], [-10.92, -1.13, 22.36], [-12.9, -1.32, 22.89], [-4.49, 2.13, 22.75], [-8.12, -0.92, 23.5], [-5.81, 0.79, 23.38], [-1.07, 1.12, 23.65], [-9.7, -2.22, 23.32], [-3.13, 1.4, 23.93], [-10.99, -3.55, 23.88], [-5.0, 3.22, 24.41], [-11.91, 0.58, 7.11], [-9.23, 0.7, 7.22], [-6.88, 2.72, 7.35], [-8.79, 2.59, 7.95], [-3.51, -0.45, 8.07], [-7.16, -3.5, 7.89], [-4.92, -1.91, 7.99], [-8.68, -4.67, 8.22], [-6.88, -1.43, 8.45], [-5.73, 5.18, 8.83], [-6.77, 0.53, 9.12], [-10.89, 0.7, 9.45], [-8.6, 2.5, 9.99], [-5.83, 2.63, 10.15], [-6.74, -2.07, 10.38], [-5.57, 4.53, 10.88], [-7.14, 1.19, 10.92], [-3.91, -1.64, 11.06], [-8.59, -0.01, 11.23], [-10.6, 0.51, 11.45], [-5.31, -2.85, 11.39], [-12.66, 0.4, 11.9], [-6.74, -4.25, 12.13], [-7.64, 2.55, 12.32], [-5.34, 4.38, 12.99], [-5.8, -2.19, 13.19], [-3.53, -0.16, 13.43], [-5.57, -0.26, 13.94], [-7.19, -3.61, 13.94], [-7.6, 0.24, 14.08], [-8.62, -4.81, 14.24], [-2.1, -0.96, 14.38], [-7.41, 2.38, 14.38], [-9.44, 2.28, 14.89], [-7.18, 4.31, 15.13], [-7.64, -2.26, 15.33], [-5.34, -0.43, 16.0], [-2.55, -0.31, 16.19], [-7.21, 1.71, 16.43], [-9.25, 1.61, 16.95], [-3.94, -1.73, 16.95], [-7.6, -4.57, 17.08], [-5.37, -2.94, 17.25], [-9.03, -5.78, 17.38], [-7.41, -2.43, 17.38], [-6.2, 4.16, 17.9], [-3.93, 6.18, 18.14], [-4.39, -0.39, 18.33], [-9.02, 1.44, 19.01], [-6.25, 1.57, 19.2], [-7.2, -3.11, 19.43], [-6.0, 3.5, 19.94], [-7.63, 0.15, 19.95], [-4.36, -2.72, 20.12], [-2.14, -1.06, 20.24], [-9.48, 2.77, 20.4], [-4.17, -0.61, 20.4], [-6.23, -0.64, 20.98], [-10.79, 1.37, 21.18], [-8.09, 1.44, 21.37], [-5.8, 3.39, 21.98], [-6.29, -3.18, 22.19], [-4.0, -1.15, 22.48], [-6.0, -1.29, 22.94], [-7.67, -4.53, 22.98], [-4.78, 5.71, 23.52], [-12.63, 0.76, 23.5], [-7.95, 1.11, 23.4], [-6.51, 4.56, 23.63], [-9.96, 1.4, 24.16], [-7.79, 3.1, 23.8], [-8.08, -3.26, 24.32], [-5.84, -1.56, 37.59], [-6.75, -3.97, 37.7], [-7.05, 0.72, 37.4], [-9.4, 0.7, 36.51], [-7.99, -1.75, 35.95], [-4.94, -3.26, 35.62], [-7.16, 0.99, 34.7], [-9.59, 1.1, 34.05], [-6.04, -1.17, 33.99], [-7.03, -3.46, 33.35], [-8.49, -0.94, 32.55], [-8.1, 2.65, 32.21], [-5.88, -1.53, 31.41], [-6.9, -3.81, 30.76], [-6.96, 0.64, 30.59], [-9.38, 0.72, 30.16], [-7.84, -1.62, 29.18], [-8.55, 3.43, 28.98], [-7.14, 0.81, 26.49], [-9.4, 0.9, 27.61], [-5.85, -1.26, 27.15], [-7.01, -3.59, 27.19], [-8.45, -1.53, 25.79], [-8.51, 2.96, 25.73], [-9.23, -3.79, 37.59], [-10.14, -6.2, 37.7], [-10.44, -1.51, 37.4], [-12.79, -1.53, 36.51], [-11.38, -3.98, 35.95], [-8.32, -5.49, 35.62], [-10.55, -1.24, 34.7], [-12.98, -1.13, 34.05], [-9.43, -3.4, 33.99], [-10.42, -5.69, 33.35], [-11.88, -3.17, 32.55], [-11.49, 0.42, 32.21], [-9.26, -3.76, 31.41], [-10.26, -6.1, 30.74], [-10.34, -1.64, 30.63], [-12.75, -1.56, 30.13], [-11.39, -4.12, 29.2], [-11.97, 1.15, 28.92], [-10.46, -1.32, 28.0], [-12.9, -1.24, 27.6], [-9.43, -3.57, 27.4], [-10.32, -5.79, 26.56], [-11.54, -3.05, 25.82], [-11.57, 0.28, 25.51], [-2.45, 0.67, 37.59], [-3.37, -1.74, 37.7], [-3.67, 2.95, 37.4], [-6.01, 2.93, 36.51], [-4.6, 0.48, 35.95], [-1.55, -1.03, 35.62], [-3.77, 3.22, 34.7], [-6.2, 3.33, 34.05], [-2.66, 1.06, 33.99], [-3.64, -1.23, 33.35], [-5.1, 1.29, 32.55], [-4.71, 4.88, 32.21], [-2.49, 0.7, 31.41], [-3.5, -1.54, 30.75], [-3.62, 2.81, 30.59], [-6.02, 2.93, 30.08], [-4.66, 0.4, 29.04], [-5.2, 5.54, 28.93], [-3.69, 3.0, 27.56], [-6.2, 3.08, 27.5], [-2.49, 0.8, 27.28], [-3.52, -1.37, 26.14], [-4.67, 1.21, 25.59], [-4.48, 5.01, 25.67]], "largest_force_eV_per_A": 0.076}, "notes_on_the_results": {"warnings": ["The joined cell has rearranged, moving an atom of Pt in ZrPtGe by 1.6 Å, and another search could end elsewhere.", "Alone, the slab of ZrPtGe has rearranged, moving an atom of Pt by 1.6 Å. Its bare levels are that slab's, and the work is measured against it."]}, "run_times": ["structure search with the learned potential PET-MAD and D3 (216 atoms): 664 s on 16 vCPUs (AMD EPYC).", "r²SCAN+rVV10 potentials and edges of a bulk crystal in our DFT code (12 atoms): 5 s on 16 vCPUs (AMD EPYC).", "HSE06 band edges of a bulk crystal in our DFT code (12 atoms): 11 s on 16 vCPUs (AMD EPYC).", "r²SCAN+rVV10 relaxation of a slab in our DFT code, 5 runs (72 to 216 atoms): 65 to 1,012 s each on 16 vCPUs (AMD EPYC).", "r²SCAN+rVV10 single point of a slab in our DFT code, 2 runs (216 atoms): 291 to 356 s each on 60 vCPUs (Intel Xeon).", "r²SCAN+rVV10 single point of a slab in our DFT code, 3 runs (72 to 144 atoms): 157 to 364 s each on 16 vCPUs (AMD EPYC, Intel Xeon)."]}